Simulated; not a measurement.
{"material": "P31c Si₃N₄(10-10) on R3c BiAlO₃(11-20)", "family": "junctions of semiconductors and insulators", "design": {"substrate": "BiAlO3", "film": "Si3N4 P31c", "fit": 1}, "method": "One abrupt interface between two stoichiometric slabs in vacuum, at 0 K, with the film strained to the substrate. Indices are on the axes of each space group's standard setting. Each crystal was relaxed beforehand in r²SCAN+rVV10 in VASP. The learned potential PET-MAD ranked its faces and endings, and with D3 chose the arrangement, and but for magnetic metals and some other magnets set the film's thinning and inner displacements and each slab's far face, which DFT holds as they are. r²SCAN+rVV10 in our DFT code (PAW, 480 eV, dipole correction) relaxed up to 6 Å on each side of the interface, and the same atoms of each slab alone, for up to three pairs of endings. The values are those of the pair with the highest work of separation less the cost of its two cuts, which is the potential's less what the bare slabs gain in DFT. Band edges are those of the unstrained bulk crystals in HSE06, plus any spin–orbit shift, lined up by the atoms' potentials in each slab's middle, and followed to the interface along any field there. The spin–orbit shifts of BiAlO₃ are HSE06's own, on that build. They're how far the whole zone's edges move, against the mean potential, when the coupling is turned on.", "check_against_measurements": {"summary": "The valence offsets were compared with published measurements on 103 pairs, whatever face was measured, and the conduction offsets on 40, many of them derived from measured gaps. They were 0.91 and 0.93 eV off (root mean square). Half of the valence offsets were within 0.38 eV, but 19 missed by over 1 eV, and the worst by 3.9 eV. Sorted afterwards, those with a face that is said to be made neutral by a partly filled plane, or with a warning of a field, did no better than predicting no change, and those with a gap of over 6 eV were about 1.2 eV off. The work and the dipole are unchecked. About a fifth of the library was added after this comparison: most of its magnets, ordered alloys and semimetals, every crystal of over 24 atoms, and those with Pr, Nd or a noble gas.", "properties": {"valence offset": {"bar": "missed, with a mean error in a change of 0.92 eV, against a bar of 0.35 and 1.76 for predicting no change", "least_change_taken_as_resolved": "0.95 eV"}, "conduction offset": {"bar": "missed, with a mean error in a change of 0.70 eV, against a bar of 0.35 and 1.42 for predicting no change", "least_change_taken_as_resolved": "0.95 eV"}}}, "known_limit": "Our DFT code often warns that a k-mesh, which is shifted off Γ, lacks the crystal's symmetry. For 107 bulk crystals with that warning, the HSE06 gaps were within 0.1 eV of VASP's. Its effect on the slabs is untested.", "warnings": ["Only those faces of Si₃N₄ that have small cells were tried, so it may have one of lower energy.", "Nothing tests how far the two crystals would react in time, or whether this interface could be grown. Other faces, endings or oxygen contents can give very different values."], "caution": "Some of these results are doubtful; see the notes after them.", "substrate": {"formula": "BiAlO3", "space_group": "R3c", "lattice_lengths_A": [5.351, 5.351, 13.242], "face": "(11-20)", "cells_in_the_ending": 1, "outer_planes_before_relaxing": "O₂, Bi₂Al₂O at 1.4 Å, O at 1.6 Å, O₄ at 2.7 Å (the cut goes through a plane of O₄, and leaves it partly filled, with O₂)", "on_the_relaxed_bare_face": "each element's outermost atom lies at a depth of 0.0 Å for O, 0.9 Å for Bi and 1.4 Å for Al", "hse06_gap_eV": 3.56, "r2scan_rvv10_gap_without_spin_orbit_coupling_eV": 3.33, "spin_orbit_coupling_included": true, "bare_ionisation_energy_eV": null, "bare_electron_affinity_eV": null}, "film": {"formula": "Si3N4", "space_group": "P31c", "lattice_lengths_A": [7.744, 7.744, 5.614], "face": "(10-10)", "cells_in_the_ending": 1, "outer_planes_before_relaxing": "N₂, Si₂N at 0.5 Å, Si at 1.1 Å, Si at 1.7 Å (the cut goes through a plane of N₄, and leaves it partly filled, with N₂)", "on_the_relaxed_bare_face": "each element's outermost atom lies at a depth of 0.0 Å for N and 0.7 Å for Si", "note": "The lattice lengths are the unstrained crystal's, and the bare levels the strained film's.", "hse06_gap_eV": 6.14, "r2scan_rvv10_gap_without_spin_orbit_coupling_eV": 5.31, "spin_orbit_coupling_included": false, "bare_ionisation_energy_eV": 8.29, "bare_electron_affinity_eV": 2.15}, "fit": "1 cell of Si₃N₄(10-10) on 1 of BiAlO₃(11-20), with [0001] along [1-10-1], in 40.9 Å² and 154 atoms; the film is strained by −1.8% and −4.1% in the plane and +1.9% along its normal", "values": {"valence_offset_eV": 1.32, "conduction_offset_eV": 3.9, "work_of_separation_J_per_m2": null, "shortest_distance_across_A": 1.64, "interface_dipole_eV": null, "alignment": "staggered (type II), with the lower conduction edge in BiAlO₃ and the higher valence edge in Si₃N₄"}, "standard_errors": {"work_of_separation_J_per_m2": null, "valence_offset_eV": 0.03, "conduction_offset_eV": 0.03, "interface_dipole_eV": null}, "definitions": {"valence_offset_eV": "The film's valence edge less the substrate's.", "conduction_offset_eV": "The film's conduction edge less the substrate's.", "work_of_separation_J_per_m2": "The energy to part the interface into two relaxed slabs, with the film still strained.", "shortest_distance_across_A": "The shortest distance between an atom of the substrate and one of the film.", "interface_dipole_eV": "How far joining raises the film's levels against the substrate's, from where a common vacuum level puts them.", "standard_errors": "Rough allowances for tied endings, a field in a slab, charge in r²SCAN's bands or a semimetal's gap on the k-mesh. They aren't statistical, and leave out the method's own error."}, "search": ["BiAlO₃ ends, before relaxing and in one cell of its face, in O₂, Bi₂Al₂O at 1.4 Å, O at 1.6 Å, O₄ at 2.7 Å (the cut goes through a plane of O₄, and leaves it partly filled, with O₂)", "Si₃N₄ ends, before relaxing and in one cell of its face, in N₂, Si₂N at 0.5 Å, Si at 1.1 Å, Si at 1.7 Å (the cut goes through a plane of N₄, and leaves it partly filled, with N₂)"], "other_endings": null, "bonding": "shortest distance across 1.64 Å (Si–O, the film's atom first); contacts within 1.17 times their covalent radii and 0.7 Å of both atoms' shortest: Si–O 7.3 per nm² at 1.64–1.70 Å, N–Al 4.9 per nm² at 1.88–2.02 Å, N–Bi 7.3 per nm² at 2.14–2.50 Å, Si–Bi 2.4 per nm² at 2.97 Å", "structure": {"cell_A": [[5.388, 0.0, 0.0], [0.073, 7.593, 0.0], [0.0, 0.0, 53.76]], "symbols": "O O O Bi Bi Al Al O O O O O O Bi Bi Al Al O O O O O O Bi Bi Al Al O O O O O O Bi Bi Al Al O O O O O O Bi Bi Al Al O O O O O O Bi Bi Al Al O O O O O O Bi Bi Al Al O O O N N N Si Si Si Si N N N N N Si Si Si Si N N N N N Si Si Si Si N N N N N N Si Si Si Si N N N N N Si Si Si Si N N N N N Si Si Si Si N N N N N N Si Si Si Si N N N N N Si Si Si Si N N N N N Si Si Si Si N N N", "substrate_atoms": 70, "positions_from_the_learned_potential_A": [[4.18, 2.32, 7.19], [4.41, 5.78, 7.35], [3.05, 0.22, 8.25], [5.23, 0.1, 8.26], [5.24, 3.9, 8.09], [3.13, 5.96, 8.69], [3.12, 2.04, 8.65], [3.18, 4.07, 8.8], [4.57, 1.87, 9.73], [1.67, 6.19, 9.71], [4.43, 6.3, 9.92], [1.84, 2.04, 9.91], [0.49, 4.06, 10.92], [2.72, 3.9, 11.22], [2.72, 0.14, 11.22], [0.31, 2.13, 11.13], [0.37, 5.93, 11.13], [0.5, 0.27, 11.46], [1.93, 5.84, 12.34], [4.39, 2.37, 12.45], [1.7, 2.36, 12.54], [4.62, 5.86, 12.65], [3.15, 0.26, 13.62], [0.06, 0.04, 13.83], [0.1, 3.84, 13.83], [3.06, 5.91, 13.83], [3.02, 2.12, 13.83], [3.19, 4.06, 14.05], [4.58, 2.07, 15.02], [1.71, 6.17, 15.11], [4.41, 6.17, 15.24], [1.89, 2.07, 15.32], [0.5, 4.06, 16.3], [2.79, 3.84, 16.51], [2.76, 0.04, 16.51], [0.33, 2.12, 16.51], [0.37, 5.91, 16.51], [0.46, 0.26, 16.72], [1.92, 5.86, 17.7], [4.37, 2.37, 17.78], [1.68, 2.37, 17.91], [4.62, 5.86, 18.0], [3.15, 0.26, 18.97], [0.06, 0.04, 19.19], [0.1, 3.84, 19.19], [3.06, 5.91, 19.19], [3.02, 2.12, 19.19], [3.19, 4.06, 19.4], [4.58, 2.02, 20.36], [1.81, 6.07, 20.59], [4.47, 6.18, 20.53], [1.9, 2.11, 20.73], [0.39, 4.04, 21.62], [2.73, 3.92, 21.82], [2.88, 0.18, 21.85], [0.26, 2.1, 21.87], [0.34, 5.96, 21.85], [0.53, 0.26, 22.06], [1.6, 5.65, 23.35], [4.14, 2.28, 23.04], [1.51, 2.49, 23.44], [4.3, 5.95, 23.19], [2.77, 0.27, 24.12], [0.39, 0.07, 24.56], [5.39, 4.03, 24.19], [3.07, 6.09, 24.57], [2.88, 2.02, 24.72], [2.98, 4.03, 25.32], [4.41, 1.74, 25.71], [4.5, 6.37, 25.98], [0.42, 2.33, 46.01], [3.74, 0.18, 46.57], [4.55, 4.99, 46.46], [3.69, 6.24, 45.91], [4.82, 1.01, 45.7], [4.8, 3.75, 45.42], [1.72, 2.7, 44.74], [3.28, 3.47, 44.5], [0.63, 3.9, 44.18], [2.9, 6.21, 44.33], [4.59, 0.72, 44.04], [1.81, 1.28, 43.77], [3.05, 0.13, 43.53], [3.06, 4.8, 43.29], [0.37, 1.07, 42.87], [0.37, 3.99, 42.53], [4.48, 5.06, 42.28], [1.9, 4.57, 41.99], [5.41, 2.42, 41.9], [3.34, 7.42, 41.84], [0.65, 7.39, 41.75], [4.67, 6.48, 41.35], [2.04, 7.51, 40.77], [2.0, 4.62, 40.25], [0.35, 2.2, 40.23], [1.84, 1.4, 39.94], [0.63, 3.8, 39.67], [4.72, 6.22, 39.63], [2.03, 6.22, 39.63], [3.32, 3.8, 39.59], [4.53, 1.4, 39.33], [3.04, 2.2, 39.03], [4.7, 4.62, 39.01], [4.74, 7.51, 38.5], [2.03, 6.5, 37.92], [3.38, 7.41, 37.47], [0.67, 7.42, 37.44], [2.73, 2.4, 37.35], [4.59, 4.53, 37.29], [1.88, 5.08, 36.97], [3.1, 3.93, 36.68], [3.06, 1.07, 36.31], [0.4, 4.87, 36.12], [0.37, 0.13, 35.76], [4.54, 1.28, 35.46], [1.86, 0.73, 35.14], [0.07, 6.2, 35.08], [3.33, 3.62, 34.99], [0.64, 3.62, 34.96], [4.68, 2.7, 34.51], [2.0, 3.71, 33.93], [1.96, 0.82, 33.42], [0.38, 6.0, 33.4], [1.88, 5.2, 33.11], [0.66, 7.59, 32.84], [4.68, 2.42, 32.8], [1.99, 2.42, 32.8], [3.28, 0.0, 32.76], [4.57, 5.2, 32.49], [3.08, 6.0, 32.2], [4.66, 0.82, 32.18], [4.73, 3.72, 31.66], [2.0, 2.71, 31.08], [3.37, 3.61, 30.64], [0.67, 3.67, 30.62], [2.74, 6.18, 30.51], [4.53, 0.72, 30.48], [1.82, 1.27, 30.17], [3.04, 0.13, 29.85], [3.14, 4.86, 29.48], [0.33, 1.06, 29.32], [0.44, 3.96, 28.9], [4.61, 5.13, 28.63], [1.99, 4.44, 28.29], [5.34, 2.41, 28.36], [3.33, 7.48, 28.16], [0.62, 7.42, 28.14], [4.66, 6.53, 27.61], [1.99, 7.57, 27.13], [1.97, 4.61, 26.56], [0.22, 2.29, 26.68], [1.62, 1.39, 26.18], [0.5, 3.89, 26.28], [1.91, 6.25, 26.05]], "relaxed_positions_A": [[4.18, 2.32, 7.19], [4.41, 5.78, 7.35], [3.05, 0.22, 8.25], [5.23, 0.1, 8.26], [5.24, 3.9, 8.09], [3.13, 5.96, 8.69], [3.12, 2.04, 8.65], [3.18, 4.07, 8.8], [4.57, 1.87, 9.73], [1.67, 6.19, 9.71], [4.43, 6.3, 9.92], [1.84, 2.04, 9.91], [0.49, 4.06, 10.92], [2.72, 3.9, 11.22], [2.72, 0.14, 11.22], [0.31, 2.13, 11.13], [0.37, 5.93, 11.13], [0.5, 0.27, 11.46], [1.93, 5.84, 12.34], [4.39, 2.37, 12.45], [1.7, 2.36, 12.54], [4.62, 5.86, 12.65], [3.15, 0.26, 13.62], [0.06, 0.04, 13.83], [0.1, 3.84, 13.83], [3.06, 5.91, 13.83], [3.02, 2.12, 13.83], [3.19, 4.06, 14.05], [4.58, 2.07, 15.02], [1.71, 6.17, 15.11], [4.41, 6.17, 15.24], [1.89, 2.07, 15.32], [0.5, 4.06, 16.3], [2.79, 3.84, 16.51], [2.76, 0.04, 16.51], [0.33, 2.12, 16.51], [0.37, 5.91, 16.51], [0.46, 0.26, 16.72], [1.92, 5.86, 17.7], [4.37, 2.37, 17.78], [1.68, 2.37, 17.91], [4.62, 5.86, 18.0], [3.15, 0.26, 18.97], [0.06, 0.04, 19.19], [0.1, 3.84, 19.19], [3.06, 5.91, 19.19], [3.02, 2.12, 19.19], [3.19, 4.06, 19.4], [4.59, 2.01, 20.33], [1.8, 6.07, 20.58], [4.48, 6.19, 20.52], [1.9, 2.11, 20.73], [0.37, 4.04, 21.6], [2.72, 3.92, 21.83], [2.87, 0.18, 21.88], [0.25, 2.1, 21.87], [0.34, 5.96, 21.85], [0.53, 0.27, 22.05], [1.59, 5.63, 23.35], [4.12, 2.26, 23.02], [1.5, 2.5, 23.43], [4.27, 5.96, 23.18], [2.76, 0.27, 24.12], [0.36, 0.07, 24.61], [5.37, 4.03, 24.2], [3.06, 6.1, 24.59], [2.85, 2.03, 24.74], [2.96, 4.03, 25.34], [4.4, 1.76, 25.7], [4.49, 6.38, 25.99], [0.4, 2.33, 46.05], [3.72, 0.18, 46.6], [4.53, 5.0, 46.49], [3.67, 6.24, 45.94], [4.8, 1.01, 45.73], [4.78, 3.75, 45.45], [1.7, 2.71, 44.77], [3.25, 3.47, 44.53], [0.61, 3.9, 44.21], [2.88, 6.21, 44.37], [4.57, 0.72, 44.07], [1.79, 1.28, 43.8], [3.03, 0.14, 43.56], [3.04, 4.8, 43.32], [0.35, 1.07, 42.9], [0.35, 4.0, 42.56], [4.46, 5.06, 42.32], [1.88, 4.57, 42.02], [5.39, 2.43, 41.93], [3.32, 7.43, 41.87], [0.63, 7.4, 41.78], [4.65, 6.48, 41.38], [2.02, 7.51, 40.8], [1.98, 4.62, 40.28], [0.33, 2.2, 40.26], [1.82, 1.41, 39.97], [0.61, 3.8, 39.7], [4.7, 6.22, 39.67], [2.01, 6.22, 39.66], [3.3, 3.8, 39.62], [4.51, 1.4, 39.36], [3.02, 2.2, 39.06], [4.68, 4.62, 39.04], [4.72, 7.51, 38.53], [2.01, 6.5, 37.95], [3.36, 7.41, 37.5], [0.65, 7.43, 37.48], [2.71, 2.4, 37.38], [4.57, 4.53, 37.32], [1.86, 5.08, 37.01], [3.08, 3.93, 36.71], [3.04, 1.07, 36.34], [0.38, 4.87, 36.15], [0.35, 0.14, 35.79], [4.52, 1.29, 35.49], [1.84, 0.74, 35.17], [0.05, 6.2, 35.12], [3.31, 3.63, 35.02], [0.62, 3.62, 34.99], [4.66, 2.7, 34.54], [1.98, 3.72, 33.96], [1.94, 0.83, 33.45], [0.36, 6.0, 33.43], [1.86, 5.2, 33.14], [0.64, 7.59, 32.87], [4.66, 2.42, 32.83], [1.97, 2.43, 32.83], [3.26, 0.0, 32.79], [4.55, 5.2, 32.52], [3.06, 6.0, 32.23], [4.64, 0.82, 32.21], [4.7, 3.72, 31.7], [1.98, 2.72, 31.12], [3.35, 3.6, 30.66], [0.65, 3.67, 30.64], [2.73, 6.18, 30.53], [4.51, 0.72, 30.5], [1.8, 1.28, 30.19], [3.01, 0.13, 29.88], [3.12, 4.86, 29.5], [0.31, 1.06, 29.35], [0.42, 3.96, 28.94], [4.58, 5.12, 28.64], [1.97, 4.44, 28.31], [5.33, 2.41, 28.37], [3.31, 7.49, 28.18], [0.6, 7.43, 28.16], [4.63, 6.53, 27.64], [1.97, 7.57, 27.15], [1.95, 4.61, 26.57], [0.2, 2.31, 26.7], [1.59, 1.39, 26.18], [0.48, 3.9, 26.27], [1.89, 6.25, 26.06]], "largest_force_eV_per_A": 0.059}, "notes_on_the_results": {"warnings": ["BiAlO₃'s bare levels, and so the dipole, are those of its partly filled plane, and may be far from a real surface's. So may the line-up, where the crystals hardly bond.", "Si₃N₄'s bare levels, and so the dipole, are those of its partly filled plane, and may be far from a real surface's. So may the line-up, where the crystals hardly bond.", "Alone, the slab of Si₃N₄ has rearranged, moving an atom of N by 1.2 Å. Its bare levels are that slab's, and the work is measured against it.", "The comparison with measurements had no search of the whole zone, and took every spin–orbit shift from r²SCAN, so it doesn't test how the edges of BiAlO₃ are found here.", "Another pair of endings ties with the first, in this ranking or in the potential's alone, so its values could have come first."], "why_null": "Values of bare_ionisation_energy_eV, bare_electron_affinity_eV, work_of_separation_J_per_m2, interface_dipole_eV and other_endings that aren't known to be sound are left out."}, "run_times": ["structure search with the learned potential PET-MAD and D3 (154 atoms): 1,161 s on 16 vCPUs (AMD EPYC).", "r²SCAN+rVV10 potentials and edges of a bulk crystal in our DFT code, 2 runs (10 to 28 atoms): 5 to 8 s each on 16 vCPUs (AMD EPYC).", "HSE06 band edges of a bulk crystal in our DFT code, 2 runs (10 to 28 atoms): 10 to 12 s each on 16 vCPUs (AMD EPYC).", "r²SCAN+rVV10 relaxation of a slab in our DFT code, 8 runs (70 to 154 atoms): 61 to 727 s each on 16 vCPUs (Intel Xeon).", "r²SCAN+rVV10 single point of a slab in our DFT code, 8 runs (70 to 154 atoms): 44 to 300 s each on 16 vCPUs (Intel Xeon).", "HSE06 band edges of BiAlO₃, at listed points and over the zone, in our DFT code (10 atoms): 27 s on 16 vCPUs (AMD EPYC).", "HSE06 band edges of BiAlO₃ over the zone, without and with spin–orbit coupling, each started from r²SCAN, in our DFT code (10 atoms): 549 s on 16 vCPUs (Intel Xeon).", "HSE06 band edges of Si₃N₄, at listed points and over the zone, in our DFT code (28 atoms): 23 s on 16 vCPUs (AMD EPYC)."]}